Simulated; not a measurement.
{"series": "Competing phases: a (hkl) superlattice of perovskite BaTiO₃ and BaSnO₃, with 3 and 1 planes of cations in turn, stress-free", "what_changes": "the layers' plane", "about": "These values are gathered from the members' own records, and the series may have further members that aren't given here. A pair of members is compared in the methods that have both. The methods disagree on it if two put it in opposite orders, each by more than any stated margin, and it's otherwise too close to tell if one is within that margin. Signs are counted likewise. A percentage is null where the mean size is within the margin. Agreement between methods doesn't show that they're right.", "quantities": [{"quantity": "its energy over the compounds into which it could split, in meV per formula unit", "methods_and_checks": ["DFT in VASP at 0 K, in small ordered cells, from structures that the learned potential PET-MAD proposed. Each functional has its own relaxations, but for HSE06, which is on the r²SCAN+rVV10 structures. For such cells it has no check against measurements."], "members": [{"member": "(001)", "r²SCAN+rVV10": 6.1, "PBEsol": 9.1, "LDA": 14.8, "HSE06": 5.9}, {"member": "(110)", "r²SCAN+rVV10": 0.6, "PBEsol": -0.1, "LDA": 0.7, "HSE06": 0.8}, {"member": "(111)", "r²SCAN+rVV10": 8.4, "PBEsol": 2.0, "LDA": -8.6, "HSE06": 23.4}], "agreement": {"margin": 1.5, "all methods": {"on_each_member's_sign": {"agree": 1, "disagree": 1, "too_close_to_tell": 1}, "on_each_pair's_order": {"agree": 1, "disagree": 2}}, "PBEsol against r²SCAN+rVV10": {"on_each_member's_sign": {"agree": 2, "disagree": 0, "too_close_to_tell": 1}, "on_each_pair's_order": {"agree": 2, "disagree": 1}, "mean_difference": -1.37, "mean_absolute_difference_as_percent_of_the_mean_size": 66.9, "mean_absolute_difference_in_changes_between_members_as_percent_of_their_mean_size": 120.5}, "LDA against r²SCAN+rVV10": {"on_each_member's_sign": {"agree": 1, "disagree": 1, "too_close_to_tell": 1}, "on_each_pair's_order": {"agree": 1, "disagree": 2}, "mean_difference": -2.73, "mean_absolute_difference_as_percent_of_the_mean_size": 170.9, "mean_absolute_difference_in_changes_between_members_as_percent_of_their_mean_size": 329.5}, "HSE06 against r²SCAN+rVV10": {"on_each_member's_sign": {"agree": 2, "disagree": 0, "too_close_to_tell": 1}, "on_each_pair's_order": {"agree": 3, "disagree": 0}, "mean_difference": 5.0, "mean_absolute_difference_as_percent_of_the_mean_size": 102.0, "mean_absolute_difference_in_changes_between_members_as_percent_of_their_mean_size": 194.9}}}]}